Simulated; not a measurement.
{"material": "P-3m1 GeSb₄Te₇(0001) on F-43m GaSb(111)A", "family": "junctions of semiconductors and insulators", "design": {"substrate": "GaSb", "film": "GeSb4Te7", "fit": 1}, "method": "Our DFT code. r²SCAN+rVV10 with PAW at 480 eV and a dipole correction, on two stoichiometric slabs that meet at one interface, in vacuum. A metal's slab is about 12 Å thick, and another's about 18 to 22 Å, or less in the densest crystals. The learned potential PET-MAD, with D3, thins the strained film, relaxes each slab's far face, and searches the placings of a few stored endings. It moves a magnetic metal, and some other magnets, only as a whole, and those thin as a usual metal does. For up to three pairs of endings, DFT then relaxes up to 6 Å on each side of the interface, with the rest of the film rigid, and the same atoms of each slab alone. The values are those of the pair with the highest work of separation less the cost of its two cuts, which is the potential's less what the bare slabs gain in DFT. Band edges are the unstrained bulk crystals' in HSE06, plus spin–orbit shifts from r²SCAN in VASP where an element is as heavy as Cu (in a magnet, only with Se, Br, Te or I). They are lined up by the atoms' potentials in each slab's middle, and followed to the interface along any field there. Where a metal's carriers enter r²SCAN's own bands, they are read just behind the relaxed atoms. The crystals were relaxed once beforehand in VASP's r²SCAN+rVV10, and PET-MAD ranked their faces.", "check_against_measurements": {"summary": "The valence offsets were compared with published measurements on 103 pairs, whatever face was measured, and the conduction offsets on 40, many of them derived from measured gaps. They were 0.91 and 0.93 eV off (root mean square). Half of the valence offsets were within 0.38 eV, but 19 missed by over 1 eV, and the worst by 3.9 eV. Sorted afterwards, those with a face that is said to be made neutral by a partly filled plane, or with a warning of a field, did no better than predicting no change, and those with a gap of over 6 eV were about 1.2 eV off. The work and the dipole are unchecked. About a fifth of the library was added after this comparison: most of its magnets, ordered alloys and semimetals, every crystal of over 24 atoms, and those with Pr, Nd or a noble gas.", "properties": {"valence offset": {"bar": "missed, with a mean error in a change of 0.92 eV, against a bar of 0.35 and 1.76 for predicting no change", "least_change_taken_as_resolved": "0.95 eV"}, "conduction offset": {"bar": "missed, with a mean error in a change of 0.70 eV, against a bar of 0.35 and 1.42 for predicting no change", "least_change_taken_as_resolved": "0.95 eV"}}}, "known_limit": "Our DFT code often warns that a k-mesh, which is shifted off Γ, lacks the crystal's symmetry. For 107 bulk crystals with that warning, the HSE06 gaps were within 0.1 eV of VASP's. Its effect on the slabs is untested.", "no_result": "The band edges of bulk GeSb₄Te₇ couldn't be calculated, so no DFT was run on the interface. The electrons did not reach self-consistency.", "run_times": ["r²SCAN+rVV10 potentials and edges of a bulk crystal in our DFT code, 2 runs (2 to 12 atoms): 4 to 17 s each on 16 vCPUs (AMD EPYC).", "HSE06 band edges of a bulk crystal in our DFT code, 2 runs (2 to 12 atoms): 8 to 36 s each on 16 vCPUs (AMD EPYC).", "structure search with the learned potential PET-MAD and D3 (104 atoms): 398 s on 16 vCPUs (Intel Xeon)."]}